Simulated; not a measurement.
{"series": "Wet etching by HF₂⁻, with 3 further water molecules: Si(SiH₃)(OH)R–SiH₃", "what_changes": "the group R on the centre", "about": "These values are gathered from the members' own records, and the series may have further members that aren't given here. A pair of members is compared in the methods that have both. The methods disagree on it if two put it in opposite orders, each by more than any stated margin, and it's otherwise too close to tell if one is within that margin. Signs are counted likewise. A percentage is null where the mean size is within the margin. Agreement between methods doesn't show that they're right.", "quantities": [{"quantity": "the free-energy barrier at 25 °C, in kJ/mol, as the largest rise from the separate reactants, their complex or an intermediate", "methods_and_checks": ["Each cluster is a free molecule, whose name gives the bond that breaks after a dash, or as atoms 1 and 2 of its SMILES, and one step's rate isn't a film's etch rate. The functionals' values are def2-TZVPD single points by PySCF 2.15.1, in SMD water unless another continuum is named, on B3LYP-D4's structures, which a learned potential proposed, and with B3LYP-D4's vibrations. Any CCSD(T) is Psi4 1.11's DLPNO, with MP2's correction to the basis limit and ωB97M-V's solvation. The separate reactants are the cluster alone, and the etchant with its waters, each at 1 mol/L but for water, which is pure. Every method's barrier is along the path whose top is the lowest found by ωB97M-V, though it may start from a minimum beside that path, and every method's highest free energy is on that same path, which needn't be the lowest by the other methods. These calculations missed their check against measurements. ωB97M-V's barriers are 13 kJ/mol (17%) off on average for molecules in water, and order 49 of 53 clearly different pairs rightly, but its differences are about as far off as the measured ones are large. Against films' etch rates it's 27 kJ/mol (30%) off for Si, Ge and their compounds, and 44 (54%) too low for metals' oxides. It orders only 24 of 35 clear pairs of films rightly, and wrongly makes nitride faster than silica in dilute HF, and Ge slower than Si in H₂O₂."], "members": [{"member": "Si(SiH₃)₂(OH)–SiH₃", "note": "Associative. Its record lists a doubt.", "ωB97M-V": 84.1, "PBE0-D3(BJ)": 88.1, "r²SCAN-D4": 81.4, "LC-ωPBE-D3(BJ)": 107.4, "CCSD(T)": 97.8, "ωB97M-V in C-PCM": 77.3}, {"member": "Si(GeH₃)(SiH₃)(OH)–SiH₃", "note": "Associative. Its record lists a doubt.", "ωB97M-V": 80.0, "PBE0-D3(BJ)": 85.4, "r²SCAN-D4": 76.8, "LC-ωPBE-D3(BJ)": 103.0, "ωB97M-V in C-PCM": 74.2}, {"member": "Si(SiH₃)(SnH₃)(OH)–SiH₃", "note": "Associative.", "ωB97M-V": 79.9, "PBE0-D3(BJ)": 82.3, "r²SCAN-D4": 76.7, "LC-ωPBE-D3(BJ)": 100.8, "ωB97M-V in C-PCM": 75.9}, {"member": "Si(SiH₃)(CH₃)(OH)–SiH₃", "note": "Associative.", "ωB97M-V": 73.1, "PBE0-D3(BJ)": 77.4, "r²SCAN-D4": 72.8, "LC-ωPBE-D3(BJ)": 96.8, "CCSD(T)": 86.3, "ωB97M-V in C-PCM": 69.4}, {"member": "Si(OSiH₃)(SiH₃)(OH)–SiH₃", "note": "Associative.", "ωB97M-V": 57.4, "PBE0-D3(BJ)": 62.3, "r²SCAN-D4": 54.8, "LC-ωPBE-D3(BJ)": 81.5, "ωB97M-V in C-PCM": 54.0}, {"member": "Si(BH₃⁻)(SiH₃)(OH)–SiH₃", "note": "Direct. Its record lists a doubt.", "ωB97M-V": 93.4, "PBE0-D3(BJ)": 101.7, "r²SCAN-D4": 94.8, "LC-ωPBE-D3(BJ)": 118.7, "CCSD(T)": 107.6, "ωB97M-V in C-PCM": 92.0}, {"member": "Si(SiH₃)(PH₂)(OH)–SiH₃", "note": "Associative.", "ωB97M-V": 82.0, "PBE0-D3(BJ)": 87.0, "r²SCAN-D4": 79.7, "LC-ωPBE-D3(BJ)": 106.6, "CCSD(T)": 93.4, "ωB97M-V in C-PCM": 77.6}, {"member": "Si(AsH₂)(SiH₃)(OH)–SiH₃", "note": "Associative.", "ωB97M-V": 81.4, "PBE0-D3(BJ)": 83.4, "r²SCAN-D4": 78.4, "LC-ωPBE-D3(BJ)": 103.0, "ωB97M-V in C-PCM": 75.8}], "agreement": {"margin": 4.0, "all methods": {"on_each_member's_sign": {"agree": 8, "disagree": 0}, "on_each_pair's_order": {"agree": 16, "disagree": 0, "too_close_to_tell": 12}}, "PBE0-D3(BJ) against ωB97M-V": {"on_each_member's_sign": {"agree": 8, "disagree": 0}, "on_each_pair's_order": {"agree": 19, "disagree": 0, "too_close_to_tell": 9}, "mean_difference": 4.54, "mean_absolute_difference_as_percent_of_the_mean_size": 5.8, "mean_absolute_difference_in_changes_between_members_as_percent_of_their_mean_size": 19.9}, "r²SCAN-D4 against ωB97M-V": {"on_each_member's_sign": {"agree": 8, "disagree": 0}, "on_each_pair's_order": {"agree": 18, "disagree": 0, "too_close_to_tell": 10}, "mean_difference": -1.99, "mean_absolute_difference_as_percent_of_the_mean_size": 3.0, "mean_absolute_difference_in_changes_between_members_as_percent_of_their_mean_size": 15.5}, "LC-ωPBE-D3(BJ) against ωB97M-V": {"on_each_member's_sign": {"agree": 8, "disagree": 0}, "on_each_pair's_order": {"agree": 19, "disagree": 0, "too_close_to_tell": 9}, "mean_difference": 23.3, "mean_absolute_difference_as_percent_of_the_mean_size": 29.5, "mean_absolute_difference_in_changes_between_members_as_percent_of_their_mean_size": 15.7}, "ωB97M-V in C-PCM against ωB97M-V": {"on_each_member's_sign": {"agree": 8, "disagree": 0}, "on_each_pair's_order": {"agree": 18, "disagree": 0, "too_close_to_tell": 10}, "mean_difference": -4.39, "mean_absolute_difference_as_percent_of_the_mean_size": 5.6, "mean_absolute_difference_in_changes_between_members_as_percent_of_their_mean_size": 17.8}, "CCSD(T) against ωB97M-V": {"on_each_member's_sign": {"agree": 4, "disagree": 0}, "on_each_pair's_order": {"agree": 5, "disagree": 0, "too_close_to_tell": 1}, "mean_difference": 13.1, "mean_absolute_difference_as_percent_of_the_mean_size": 15.8, "mean_absolute_difference_in_changes_between_members_as_percent_of_their_mean_size": 14.1}}}, {"quantity": "the path's highest free energy above the separate reactants at 25 °C, in kJ/mol", "methods_and_checks": ["Each cluster is a free molecule, whose name gives the bond that breaks after a dash, or as atoms 1 and 2 of its SMILES, and one step's rate isn't a film's etch rate. The functionals' values are def2-TZVPD single points by PySCF 2.15.1, in SMD water unless another continuum is named, on B3LYP-D4's structures, which a learned potential proposed, and with B3LYP-D4's vibrations. Any CCSD(T) is Psi4 1.11's DLPNO, with MP2's correction to the basis limit and ωB97M-V's solvation. The separate reactants are the cluster alone, and the etchant with its waters, each at 1 mol/L but for water, which is pure. Every method's barrier is along the path whose top is the lowest found by ωB97M-V, though it may start from a minimum beside that path, and every method's highest free energy is on that same path, which needn't be the lowest by the other methods. These calculations missed their check against measurements. ωB97M-V's barriers are 13 kJ/mol (17%) off on average for molecules in water, and order 49 of 53 clearly different pairs rightly, but its differences are about as far off as the measured ones are large. Against films' etch rates it's 27 kJ/mol (30%) off for Si, Ge and their compounds, and 44 (54%) too low for metals' oxides. It orders only 24 of 35 clear pairs of films rightly, and wrongly makes nitride faster than silica in dilute HF, and Ge slower than Si in H₂O₂."], "members": [{"member": "Si(SiH₃)₂(OH)–SiH₃", "ωB97M-V": 84.1, "PBE0-D3(BJ)": 88.1, "r²SCAN-D4": 81.4, "LC-ωPBE-D3(BJ)": 107.4, "CCSD(T)": 97.8, "ωB97M-V in C-PCM": 77.3}, {"member": "Si(GeH₃)(SiH₃)(OH)–SiH₃", "ωB97M-V": 80.0, "PBE0-D3(BJ)": 85.4, "r²SCAN-D4": 76.8, "LC-ωPBE-D3(BJ)": 103.0, "ωB97M-V in C-PCM": 74.2}, {"member": "Si(SiH₃)(SnH₃)(OH)–SiH₃", "ωB97M-V": 79.9, "PBE0-D3(BJ)": 82.3, "r²SCAN-D4": 76.7, "LC-ωPBE-D3(BJ)": 100.8, "ωB97M-V in C-PCM": 75.9}, {"member": "Si(SiH₃)(CH₃)(OH)–SiH₃", "ωB97M-V": 73.1, "PBE0-D3(BJ)": 77.4, "r²SCAN-D4": 72.8, "LC-ωPBE-D3(BJ)": 96.8, "CCSD(T)": 86.3, "ωB97M-V in C-PCM": 69.4}, {"member": "Si(OSiH₃)(SiH₃)(OH)–SiH₃", "ωB97M-V": 57.4, "PBE0-D3(BJ)": 62.3, "r²SCAN-D4": 54.8, "LC-ωPBE-D3(BJ)": 81.5, "ωB97M-V in C-PCM": 54.0}, {"member": "Si(BH₃⁻)(SiH₃)(OH)–SiH₃", "ωB97M-V": 93.4, "PBE0-D3(BJ)": 101.7, "r²SCAN-D4": 94.8, "LC-ωPBE-D3(BJ)": 118.7, "CCSD(T)": 107.6, "ωB97M-V in C-PCM": 92.0}, {"member": "Si(SiH₃)(PH₂)(OH)–SiH₃", "ωB97M-V": 82.0, "PBE0-D3(BJ)": 87.0, "r²SCAN-D4": 79.7, "LC-ωPBE-D3(BJ)": 106.6, "CCSD(T)": 93.4, "ωB97M-V in C-PCM": 77.6}, {"member": "Si(AsH₂)(SiH₃)(OH)–SiH₃", "ωB97M-V": 81.4, "PBE0-D3(BJ)": 83.4, "r²SCAN-D4": 78.4, "LC-ωPBE-D3(BJ)": 103.0, "ωB97M-V in C-PCM": 75.8}], "agreement": {"margin": 4.0, "all methods": {"on_each_member's_sign": {"agree": 8, "disagree": 0}, "on_each_pair's_order": {"agree": 16, "disagree": 0, "too_close_to_tell": 12}}, "PBE0-D3(BJ) against ωB97M-V": {"on_each_member's_sign": {"agree": 8, "disagree": 0}, "on_each_pair's_order": {"agree": 19, "disagree": 0, "too_close_to_tell": 9}, "mean_difference": 4.54, "mean_absolute_difference_as_percent_of_the_mean_size": 5.8, "mean_absolute_difference_in_changes_between_members_as_percent_of_their_mean_size": 19.9}, "r²SCAN-D4 against ωB97M-V": {"on_each_member's_sign": {"agree": 8, "disagree": 0}, "on_each_pair's_order": {"agree": 18, "disagree": 0, "too_close_to_tell": 10}, "mean_difference": -1.99, "mean_absolute_difference_as_percent_of_the_mean_size": 3.0, "mean_absolute_difference_in_changes_between_members_as_percent_of_their_mean_size": 15.5}, "LC-ωPBE-D3(BJ) against ωB97M-V": {"on_each_member's_sign": {"agree": 8, "disagree": 0}, "on_each_pair's_order": {"agree": 19, "disagree": 0, "too_close_to_tell": 9}, "mean_difference": 23.3, "mean_absolute_difference_as_percent_of_the_mean_size": 29.5, "mean_absolute_difference_in_changes_between_members_as_percent_of_their_mean_size": 15.7}, "ωB97M-V in C-PCM against ωB97M-V": {"on_each_member's_sign": {"agree": 8, "disagree": 0}, "on_each_pair's_order": {"agree": 18, "disagree": 0, "too_close_to_tell": 10}, "mean_difference": -4.39, "mean_absolute_difference_as_percent_of_the_mean_size": 5.6, "mean_absolute_difference_in_changes_between_members_as_percent_of_their_mean_size": 17.8}, "CCSD(T) against ωB97M-V": {"on_each_member's_sign": {"agree": 4, "disagree": 0}, "on_each_pair's_order": {"agree": 5, "disagree": 0, "too_close_to_tell": 1}, "mean_difference": 13.1, "mean_absolute_difference_as_percent_of_the_mean_size": 15.8, "mean_absolute_difference_in_changes_between_members_as_percent_of_their_mean_size": 14.1}}}]}